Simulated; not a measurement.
{"series": "Adsorption of the chlorosilanes on Si(111), with one H on each top Si atom, beyond DFT", "what_changes": "the number of Cl", "about": "These values are gathered from the members' own records, and the series may have further members that aren't given here. A pair of members is compared in the methods that have both. The methods disagree on it if two put it in opposite orders, each by more than any stated margin, and it's otherwise too close to tell if one is within that margin. Signs are counted likewise. A percentage is null where the mean size is within the margin. Agreement between methods doesn't show that they're right.", "quantities": [{"quantity": "adsorption energy, in eV", "methods_and_checks": ["Plane-wave PAW DFT, with one adsorbate in a periodic slab's cell. A learned potential proposed the poses, r²SCAN+rVV10 relaxed the best, and the other functionals took its lowest structure, which they relaxed again on metals and left as it was elsewhere, so another form may be lower in them. Each value is for the lowest structure found in which the adsorbate stays whole, counted from the clean slab and the free adsorbate, and is negative for binding. A member that reacted in every start, or in effect in its lowest structure, is missing. Reactions weren't searched for and no barrier was calculated, so a member with no remark on a lower product may be only metastable too. Members can also differ in their cell, as each one's coverage shows, and unlike surfaces in their slab's thickness and in how fully they're ended. The methods beyond DFT are single points on r²SCAN+rVV10's structures. The RPA takes the whole slab and PBEsol's orbitals, and rSE adds renormalised single excitations. A CCSD(T)-corrected value is RPA+rSE's on the slab, or failing that r²SCAN+rVV10's, plus CCSD(T)'s difference from it on a capped cluster."], "members": [{"member": "SiH4", "note": "0.9 per nm²; no bond to the surface; in r²SCAN+rVV10 its class is unchecked against measurements; in CCSD(T) its class is unchecked against measurements", "CCSD(T)-corrected": -0.14, "RPA+rSE": -0.13, "RPA": -0.1, "r²SCAN+rVV10": -0.12, "rev-vdW-DF2": -0.14, "RPBE-D3": -0.14, "HSE06-D3": -0.21, "ωB97M-V": -0.17}, {"member": "SiCl4", "note": "0.9 per nm²; no bond to the surface; in r²SCAN+rVV10 its class is unchecked against measurements; in CCSD(T) its class is unchecked against measurements", "CCSD(T)-corrected": -0.28, "RPA+rSE": -0.27, "RPA": -0.23, "r²SCAN+rVV10": -0.26, "rev-vdW-DF2": -0.28, "RPBE-D3": -0.29, "HSE06-D3": -0.41, "ωB97M-V": -0.34}], "agreement": {"margin": 0.05, "all methods": {"on_each_member's_sign": {"agree": 2, "disagree": 0}, "on_each_pair's_order": {"agree": 1, "disagree": 0}}, "RPA+rSE against CCSD(T)-corrected": {"on_each_member's_sign": {"agree": 2, "disagree": 0}, "on_each_pair's_order": {"agree": 1, "disagree": 0}, "mean_difference": 0.01, "mean_absolute_difference_as_percent_of_the_mean_size": 4.8, "mean_absolute_difference_in_changes_between_members_as_percent_of_their_mean_size": 0.0}, "RPA against CCSD(T)-corrected": {"on_each_member's_sign": {"agree": 2, "disagree": 0}, "on_each_pair's_order": {"agree": 1, "disagree": 0}, "mean_difference": 0.045, "mean_absolute_difference_as_percent_of_the_mean_size": 21.4, "mean_absolute_difference_in_changes_between_members_as_percent_of_their_mean_size": 7.1}, "r²SCAN+rVV10 against CCSD(T)-corrected": {"on_each_member's_sign": {"agree": 2, "disagree": 0}, "on_each_pair's_order": {"agree": 1, "disagree": 0}, "mean_difference": 0.02, "mean_absolute_difference_as_percent_of_the_mean_size": 9.5, "mean_absolute_difference_in_changes_between_members_as_percent_of_their_mean_size": 0.0}, "rev-vdW-DF2 against CCSD(T)-corrected": {"on_each_member's_sign": {"agree": 2, "disagree": 0}, "on_each_pair's_order": {"agree": 1, "disagree": 0}, "mean_difference": 0.0, "mean_absolute_difference_as_percent_of_the_mean_size": 0.0, "mean_absolute_difference_in_changes_between_members_as_percent_of_their_mean_size": 0.0}, "RPBE-D3 against CCSD(T)-corrected": {"on_each_member's_sign": {"agree": 2, "disagree": 0}, "on_each_pair's_order": {"agree": 1, "disagree": 0}, "mean_difference": -0.005, "mean_absolute_difference_as_percent_of_the_mean_size": 2.4, "mean_absolute_difference_in_changes_between_members_as_percent_of_their_mean_size": 7.1}, "HSE06-D3 against CCSD(T)-corrected": {"on_each_member's_sign": {"agree": 2, "disagree": 0}, "on_each_pair's_order": {"agree": 1, "disagree": 0}, "mean_difference": -0.1, "mean_absolute_difference_as_percent_of_the_mean_size": 47.6, "mean_absolute_difference_in_changes_between_members_as_percent_of_their_mean_size": 42.9}, "ωB97M-V against CCSD(T)-corrected": {"on_each_member's_sign": {"agree": 2, "disagree": 0}, "on_each_pair's_order": {"agree": 1, "disagree": 0}, "mean_difference": -0.045, "mean_absolute_difference_as_percent_of_the_mean_size": 21.4, "mean_absolute_difference_in_changes_between_members_as_percent_of_their_mean_size": 21.4}}}]}